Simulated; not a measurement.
{"material": "I-42d CuInSe₂(103) on I4₁/amd ScVO₄(101)", "family": "junctions of semiconductors and insulators", "design": {"substrate": "ScVO4", "film": "CuInSe2", "fit": 1}, "method": "One abrupt interface between two stoichiometric slabs in vacuum, at 0 K, with the film strained to the substrate. Indices are on the axes of each space group's standard setting. Each crystal was relaxed beforehand in r²SCAN+rVV10 in VASP. The learned potential PET-MAD ranked its faces and endings, and with D3 chose the arrangement, and but for magnetic metals and some other magnets set the film's thinning and inner displacements and each slab's far face, which DFT holds as they are. r²SCAN+rVV10 in our DFT code (PAW, 480 eV, dipole correction) relaxed up to 6 Å on each side of the interface, and the same atoms of each slab alone, for up to three pairs of endings. The values are those of the pair with the highest work of separation less the cost of its two cuts, which is the potential's less what the bare slabs gain in DFT. Band edges are those of the unstrained bulk crystals in HSE06, plus any spin–orbit shift from r²SCAN in VASP, lined up by the atoms' potentials in each slab's middle, and followed to the interface along any field there.", "check_against_measurements": {"summary": "The valence offsets were compared with published measurements on 103 pairs, whatever face was measured, and the conduction offsets on 40, many of them derived from measured gaps. They were 0.91 and 0.93 eV off (root mean square). Half of the valence offsets were within 0.38 eV, but 19 missed by over 1 eV, and the worst by 3.9 eV. Sorted afterwards, those with a face that is said to be made neutral by a partly filled plane, or with a warning of a field, did no better than predicting no change, and those with a gap of over 6 eV were about 1.2 eV off. The work and the dipole are unchecked. About a fifth of the library was added after this comparison: most of its magnets, ordered alloys and semimetals, every crystal of over 24 atoms, and those with Pr, Nd or a noble gas.", "properties": {"valence offset": {"bar": "missed, with a mean error in a change of 0.92 eV, against a bar of 0.35 and 1.76 for predicting no change", "least_change_taken_as_resolved": "0.95 eV"}, "conduction offset": {"bar": "missed, with a mean error in a change of 0.70 eV, against a bar of 0.35 and 1.42 for predicting no change", "least_change_taken_as_resolved": "0.95 eV"}}}, "known_limit": "Our DFT code often warns that a k-mesh, which is shifted off Γ, lacks the crystal's symmetry. For 107 bulk crystals with that warning, the HSE06 gaps were within 0.1 eV of VASP's. Its effect on the slabs is untested.", "warnings": ["Nothing tests how far the two crystals would react in time, or whether this interface could be grown. Other faces, endings or oxygen contents can give very different values."], "caution": "Some of these results are doubtful; see the notes after them.", "substrate": {"formula": "ScVO4", "space_group": "I4_1/amd", "lattice_lengths_A": [6.775, 6.775, 6.118], "face": "(101)", "cells_in_the_ending": 1, "outer_planes_before_relaxing": "Sc, O₃ at 0.4 Å, VO at 1.1 Å, VO at 2.3 Å", "on_the_relaxed_bare_face": "each element's outermost atom lies at a depth of 0.0 Å for O, 0.2 Å for Sc and 0.8 Å for V", "hse06_gap_eV": 4.14, "r2scan_rvv10_gap_without_spin_orbit_coupling_eV": 2.99, "spin_orbit_coupling_included": false, "bare_ionisation_energy_eV": 7.4, "bare_electron_affinity_eV": 3.26}, "film": {"formula": "CuInSe2", "space_group": "I-42d", "lattice_lengths_A": [5.786, 5.786, 11.613], "face": "(103)", "cells_in_the_ending": 1, "outer_planes_before_relaxing": "Cu, Se at 0.4 Å, Cu at 0.8 Å, Se at 1.3 Å", "on_the_relaxed_bare_face": "each element's outermost atom lies at a depth of 0.0 Å for Se, 0.8 Å for Cu and 1.8 Å for In", "note": "The lattice lengths are the unstrained crystal's, and the bare levels the strained film's.", "hse06_gap_eV": 0.74, "r2scan_rvv10_gap_without_spin_orbit_coupling_eV": 0.03, "spin_orbit_coupling_included": true, "bare_ionisation_energy_eV": 5.61, "bare_electron_affinity_eV": 4.87}, "fit": "1 cell of CuInSe₂(103) on 2 of ScVO₄(101), with [010] along [1-1-1], in 61.8 Å² and 152 atoms; the film is strained by +4.9% and −2.4% in the plane and −0.5% along its normal", "values": {"valence_offset_eV": 3.3, "conduction_offset_eV": -0.1, "work_of_separation_J_per_m2": 0.69, "shortest_distance_across_A": 2.0, "interface_dipole_eV": 1.51, "alignment": "between types I and II, as the two conduction edges are nearly level"}, "standard_errors": {"valence_offset_eV": 0.2, "conduction_offset_eV": 0.2, "interface_dipole_eV": 0.24, "shortest_distance_across_A": 0.11}, "definitions": {"valence_offset_eV": "The film's valence edge less the substrate's.", "conduction_offset_eV": "The film's conduction edge less the substrate's.", "work_of_separation_J_per_m2": "The energy to part the interface into two relaxed slabs, with the film still strained.", "shortest_distance_across_A": "The shortest distance between an atom of the substrate and one of the film.", "interface_dipole_eV": "How far joining raises the film's levels against the substrate's, from where a common vacuum level puts them.", "standard_errors": "Rough allowances for tied endings, a field in a slab, charge in r²SCAN's bands or a semimetal's gap on the k-mesh. They aren't statistical, and leave out the method's own error."}, "search": ["the learned potential PET-MAD, with D3's dispersion, relaxed 32 placings of 2 pairs of endings, and has a work of separation of 0.85 J/m² for this one", "ScVO₄ ends, before relaxing and in one cell of its face, in Sc, O₃ at 0.4 Å, VO at 1.1 Å, VO at 2.3 Å", "CuInSe₂ ends, before relaxing and in one cell of its face, in Cu, Se at 0.4 Å, Cu at 0.8 Å, Se at 1.3 Å"], "other_endings": ["in the same DFT with CuInSe₂ ending in Se, In at 0.3 Å, Se at 0.7 Å, In at 1.1 Å, which ranks 0.01 J/m² behind: valence offset +3.33 eV, conduction offset −0.07 eV, dipole +1.76 eV and work of separation 0.70 J/m², with a bare ionisation energy of 5.82 eV for CuInSe₂ and In–O nearest across (its joined cell's furthest atom, of O, moved 1.74 Å; less sure, for charge in r²SCAN's own bands and a rearranged joined cell)", "another pair of endings ties with the first, in this ranking or in the potential's alone, so its values could have come first"], "bonding": "shortest distance across 2.00 Å (Cu–O, the film's atom first); contacts within 1.17 times their covalent radii and 0.7 Å of both atoms' shortest: Cu–O 4.9 per nm² at 2.00–2.13 Å, In–O 1.6 per nm² at 2.24 Å, Se–Sc 3.2 per nm² at 2.66–2.67 Å", "structure": {"cell_A": [[5.684, 0.0, 0.0], [-2.392, 10.88, 0.0], [0.0, 0.0, 53.76]], "symbols": "Sc O O O O V V O O O O Sc Sc O O O O V V O O O O Sc Sc O O O O V V O O O O Sc Sc O O O O V V O O O O Sc Sc O O O O V V O O O O Sc Sc O O O O V V O O O O Sc Sc O O O O V V O O O O Sc Sc O O O O V V O O O O Sc Se In Se In Se Cu Se Cu Se In Se In Se Cu Se Cu Se In Se In Se Cu Se Cu Se In Se In Se Cu Se Cu Se In Se In Se Cu Se Cu Se In Se In Se Cu Se Cu Se In Se In Se Cu Se Cu", "substrate_atoms": 96, "positions_from_the_learned_potential_A": [[1.3, 0.97, 7.04], [-0.12, 2.42, 6.79], [3.92, 4.63, 6.79], [1.24, 5.14, 7.31], [2.87, 2.13, 7.49], [4.25, 3.16, 7.56], [1.34, 5.21, 8.95], [1.1, 0.82, 9.04], [4.39, 3.26, 9.29], [3.98, 0.38, 9.71], [1.52, 3.7, 9.7], [2.61, 1.94, 10.02], [-0.32, 3.98, 11.12], [2.27, 0.04, 11.49], [0.7, 2.16, 11.49], [3.55, 2.64, 11.72], [1.18, 5.09, 12.21], [0.9, 0.67, 12.27], [3.74, 2.78, 13.41], [-0.57, 3.79, 13.47], [1.09, 0.81, 13.96], [2.37, 3.39, 14.22], [3.93, 1.29, 14.22], [0.9, 4.89, 14.54], [2.1, 1.56, 15.68], [0.62, 3.05, 16.0], [-0.94, 5.15, 16.0], [0.26, 0.19, 16.26], [3.57, 2.65, 16.75], [-0.75, 3.67, 16.81], [0.45, 0.33, 17.95], [1.82, 1.35, 18.01], [-0.62, 3.72, 18.56], [4.76, 0.95, 18.71], [2.29, 4.28, 18.72], [3.26, 2.41, 18.98], [0.5, 4.58, 20.14], [3.12, 0.68, 20.56], [1.72, 2.82, 20.57], [-0.6, 3.64, 21.65], [0.35, 0.35, 21.15], [1.77, 1.32, 21.36], [4.73, 3.45, 23.28], [0.27, 4.3, 24.27], [1.82, 1.34, 23.07], [3.19, 4.02, 23.62], [4.74, 1.77, 23.68], [-2.37, 10.87, 23.22], [2.95, 6.41, 7.04], [1.53, 7.86, 6.79], [-0.12, 10.07, 6.79], [2.88, 10.58, 7.31], [-1.17, 7.57, 7.49], [0.21, 8.6, 7.56], [2.98, 10.65, 8.95], [2.74, 6.26, 9.04], [0.35, 8.7, 9.29], [-0.06, 5.82, 9.71], [3.16, 9.14, 9.7], [-1.43, 7.38, 10.02], [1.33, 9.42, 11.12], [3.92, 5.48, 11.49], [2.35, 7.6, 11.49], [-0.49, 8.08, 11.72], [2.82, 10.53, 12.21], [2.55, 6.11, 12.27], [-0.3, 8.22, 13.41], [1.07, 9.23, 13.47], [2.74, 6.25, 13.96], [-1.66, 8.83, 14.22], [-0.1, 6.73, 14.22], [2.55, 10.33, 14.54], [3.74, 7.0, 15.68], [2.27, 8.49, 16.0], [0.71, 10.59, 16.0], [1.9, 5.63, 16.26], [-0.47, 8.09, 16.75], [0.9, 9.11, 16.81], [2.1, 5.77, 17.95], [3.46, 6.79, 18.01], [1.05, 9.23, 18.53], [0.74, 6.37, 18.78], [-1.77, 9.73, 18.76], [-0.76, 7.87, 19.09], [2.15, 9.97, 20.18], [-1.09, 5.97, 20.44], [3.05, 8.09, 20.48], [0.11, 8.45, 20.93], [1.82, 5.58, 21.42], [3.26, 6.6, 21.28], [0.43, 8.75, 22.57], [1.83, 9.78, 22.34], [3.54, 6.75, 22.91], [-0.83, 9.56, 23.33], [0.79, 7.37, 23.54], [1.86, 5.59, 23.55], [2.52, 5.96, 46.97], [1.35, 7.8, 45.88], [2.54, 10.13, 46.1], [3.85, 1.2, 44.87], [4.87, 3.52, 45.21], [3.42, 5.61, 44.83], [-0.73, 7.62, 44.31], [-2.0, 9.72, 44.01], [1.82, 0.78, 43.36], [0.66, 3.18, 43.12], [2.36, 5.14, 42.71], [0.84, 7.24, 42.27], [2.33, 9.41, 42.01], [3.42, 0.55, 41.54], [4.72, 2.58, 41.11], [3.61, 4.71, 40.69], [-0.62, 6.63, 40.21], [-1.91, 8.9, 39.89], [2.14, 0.06, 39.51], [0.66, 2.18, 39.09], [2.12, 4.38, 38.81], [0.84, 6.39, 38.3], [2.12, 8.45, 37.91], [1.01, 10.58, 37.49], [4.85, 1.62, 37.01], [3.56, 3.89, 36.69], [-0.46, 5.93, 36.31], [3.74, 8.05, 35.89], [-0.48, 10.25, 35.61], [0.63, 1.38, 35.1], [1.91, 3.44, 34.71], [0.81, 5.57, 34.29], [2.26, 7.49, 33.81], [0.96, 9.76, 33.49], [5.01, 0.92, 33.11], [3.54, 3.04, 32.69], [-0.69, 5.24, 32.41], [3.72, 7.25, 31.9], [-0.69, 9.31, 31.51], [0.6, 0.56, 31.09], [2.05, 2.48, 30.61], [0.76, 4.75, 30.29], [2.39, 6.79, 29.97], [0.93, 8.91, 29.46], [4.75, 0.25, 29.28], [3.44, 2.19, 28.63], [-0.92, 4.23, 28.31], [3.79, 6.43, 28.06], [-0.57, 8.31, 27.41], [-1.9, 10.59, 27.16], [2.09, 1.76, 26.65], [0.8, 4.02, 26.34], [2.4, 6.01, 26.15], [1.04, 7.86, 25.62], [2.01, 10.04, 25.42], [3.07, 1.02, 24.61]], "relaxed_positions_A": [[1.3, 0.97, 7.04], [-0.12, 2.42, 6.79], [3.92, 4.63, 6.79], [1.24, 5.14, 7.31], [2.87, 2.13, 7.49], [4.25, 3.16, 7.56], [1.34, 5.21, 8.95], [1.1, 0.82, 9.04], [4.39, 3.26, 9.29], [3.98, 0.38, 9.71], [1.52, 3.7, 9.7], [2.61, 1.94, 10.02], [-0.32, 3.98, 11.12], [2.27, 0.04, 11.49], [0.7, 2.16, 11.49], [3.55, 2.64, 11.72], [1.18, 5.09, 12.21], [0.9, 0.67, 12.27], [3.74, 2.78, 13.41], [-0.57, 3.79, 13.47], [1.09, 0.81, 13.96], [2.37, 3.39, 14.22], [3.93, 1.29, 14.22], [0.9, 4.89, 14.54], [2.1, 1.56, 15.68], [0.62, 3.05, 16.0], [-0.94, 5.15, 16.0], [0.26, 0.19, 16.26], [3.57, 2.65, 16.75], [-0.75, 3.67, 16.81], [0.45, 0.33, 17.95], [1.82, 1.35, 18.01], [-0.61, 3.73, 18.54], [4.76, 0.96, 18.7], [2.3, 4.28, 18.72], [3.26, 2.4, 19.03], [0.5, 4.57, 20.15], [3.12, 0.67, 20.53], [1.74, 2.83, 20.56], [-0.63, 3.59, 21.57], [0.34, 0.36, 21.15], [1.76, 1.31, 21.36], [4.73, 3.45, 23.23], [0.26, 4.31, 24.2], [1.84, 1.32, 23.06], [3.18, 4.02, 23.54], [4.74, 1.79, 23.66], [-2.36, 10.87, 23.26], [2.95, 6.41, 7.04], [1.53, 7.86, 6.79], [-0.12, 10.07, 6.79], [2.88, 10.58, 7.31], [-1.17, 7.57, 7.49], [0.21, 8.6, 7.56], [2.98, 10.65, 8.95], [2.74, 6.26, 9.04], [0.35, 8.7, 9.29], [-0.06, 5.82, 9.71], [3.16, 9.14, 9.7], [-1.43, 7.38, 10.02], [1.33, 9.42, 11.12], [3.92, 5.48, 11.49], [2.35, 7.6, 11.49], [-0.49, 8.08, 11.72], [2.82, 10.53, 12.21], [2.55, 6.11, 12.27], [-0.3, 8.22, 13.41], [1.07, 9.23, 13.47], [2.74, 6.25, 13.96], [-1.66, 8.83, 14.22], [-0.1, 6.73, 14.22], [2.55, 10.33, 14.54], [3.74, 7.0, 15.68], [2.27, 8.49, 16.0], [0.71, 10.59, 16.0], [1.9, 5.63, 16.26], [-0.47, 8.09, 16.75], [0.9, 9.11, 16.81], [2.1, 5.77, 17.95], [3.46, 6.79, 18.01], [1.07, 9.25, 18.51], [0.73, 6.37, 18.76], [-1.76, 9.73, 18.75], [-0.76, 7.87, 19.12], [2.13, 9.96, 20.21], [-1.07, 5.98, 20.44], [3.08, 8.1, 20.48], [0.18, 8.48, 20.88], [1.82, 5.6, 21.4], [3.27, 6.6, 21.29], [0.45, 8.75, 22.55], [1.85, 9.79, 22.34], [3.54, 6.77, 22.91], [-0.84, 9.54, 23.27], [0.79, 7.37, 23.51], [1.85, 5.58, 23.56], [2.49, 5.98, 46.96], [1.32, 7.82, 45.87], [2.51, 10.15, 46.1], [3.82, 1.22, 44.87], [4.84, 3.54, 45.21], [3.38, 5.63, 44.83], [-0.76, 7.64, 44.31], [-2.03, 9.74, 44.01], [1.79, 0.8, 43.36], [0.63, 3.2, 43.11], [2.33, 5.16, 42.7], [0.81, 7.26, 42.26], [2.3, 9.43, 42.01], [3.39, 0.57, 41.54], [4.69, 2.6, 41.1], [3.58, 4.73, 40.68], [-0.65, 6.65, 40.21], [-1.95, 8.92, 39.89], [2.1, 0.08, 39.51], [0.63, 2.2, 39.09], [2.09, 4.4, 38.8], [0.81, 6.41, 38.3], [2.09, 8.47, 37.9], [0.98, 10.6, 37.48], [4.82, 1.64, 37.01], [3.53, 3.91, 36.69], [-0.5, 5.95, 36.31], [3.71, 8.07, 35.89], [-0.51, 10.27, 35.6], [0.6, 1.4, 35.1], [1.88, 3.46, 34.7], [0.78, 5.59, 34.28], [2.22, 7.51, 33.81], [0.93, 9.78, 33.49], [4.98, 0.94, 33.11], [3.51, 3.06, 32.69], [-0.72, 5.26, 32.4], [3.69, 7.27, 31.89], [-0.72, 9.33, 31.5], [0.57, 0.58, 31.08], [2.02, 2.5, 30.61], [0.72, 4.77, 30.28], [2.36, 6.81, 29.96], [0.89, 8.92, 29.46], [4.72, 0.26, 29.27], [3.4, 2.2, 28.63], [-0.94, 4.24, 28.3], [3.77, 6.45, 28.06], [-0.57, 8.31, 27.37], [-1.91, 10.58, 27.17], [2.06, 1.77, 26.63], [0.79, 4.04, 26.36], [2.4, 6.02, 26.13], [1.03, 7.85, 25.57], [2.01, 10.03, 25.41], [3.06, 1.01, 24.61]], "largest_force_eV_per_A": 0.021}, "notes_on_the_results": {"warnings": ["r²SCAN all but closes CuInSe₂'s gap, so its edges are less sure.", "In r²SCAN's narrower gaps the two crystals' bands overlap, so charge that passes between them may make the offsets too small.", "The joined cell has rearranged, moving an atom of O in ScVO₄ by 1.7 Å, and another search could end elsewhere.", "Alone, the slab of CuInSe₂ has rearranged, moving an atom of Cu by 1.3 Å. Its bare levels are that slab's, and the work is measured against it."]}, "run_times": ["structure search with the learned potential PET-MAD and D3 (152 atoms): 436 s on 16 vCPUs (AMD EPYC).", "r²SCAN+rVV10 potentials and edges of a bulk crystal in our DFT code, 2 runs (8 to 12 atoms): 7 to 10 s each on 16 vCPUs (AMD EPYC).", "HSE06 band edges of a bulk crystal in our DFT code, 2 runs (8 to 12 atoms): 10 to 13 s each on 16 vCPUs (AMD EPYC).", "r²SCAN+rVV10 relaxation of a slab in our DFT code, 5 runs (56 to 152 atoms): 158 to 984 s each on 16 vCPUs (Intel Xeon).", "r²SCAN+rVV10 single point of a slab in our DFT code, 5 runs (56 to 152 atoms): 46 to 338 s each on 16 vCPUs (Intel Xeon)."]}